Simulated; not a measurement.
{"material": "Pnma GdScO₃(100) on Pnma CaSnO₃(100)", "family": "junctions of semiconductors and insulators", "design": {"substrate": "CaSnO3", "film": "GdScO3", "fit": 1}, "method": "One abrupt interface between two stoichiometric slabs in vacuum, at 0 K, with the film strained to the substrate. Indices are on the axes of each space group's standard setting. Each crystal was relaxed beforehand in r²SCAN+rVV10 in VASP. The learned potential PET-MAD ranked its faces and endings, and with D3 chose the arrangement, and but for magnetic metals and some other magnets set the film's thinning and inner displacements and each slab's far face, which DFT holds as they are. r²SCAN+rVV10 in our DFT code (PAW, 480 eV, dipole correction) relaxed up to 6 Å on each side of the interface, and the same atoms of each slab alone, for up to three pairs of endings. The values are those of the pair with the highest work of separation less the cost of its two cuts, which is the potential's less what the bare slabs gain in DFT. Band edges are those of the unstrained bulk crystals in HSE06, plus any spin–orbit shift from r²SCAN in VASP, lined up by the atoms' potentials in each slab's middle, and followed to the interface along any field there.", "check_against_measurements": {"summary": "The valence offsets were compared with published measurements on 103 pairs, whatever face was measured, and the conduction offsets on 40, many of them derived from measured gaps. They were 0.91 and 0.93 eV off (root mean square). Half of the valence offsets were within 0.38 eV, but 19 missed by over 1 eV, and the worst by 3.9 eV. Sorted afterwards, those with a face that is said to be made neutral by a partly filled plane, or with a warning of a field, did no better than predicting no change, and those with a gap of over 6 eV were about 1.2 eV off. The work and the dipole are unchecked. About a fifth of the library was added after this comparison: most of its magnets, ordered alloys and semimetals, every crystal of over 24 atoms, and those with Pr, Nd or a noble gas.", "properties": {"valence offset": {"bar": "missed, with a mean error in a change of 0.92 eV, against a bar of 0.35 and 1.76 for predicting no change", "least_change_taken_as_resolved": "0.95 eV"}, "conduction offset": {"bar": "missed, with a mean error in a change of 0.70 eV, against a bar of 0.35 and 1.42 for predicting no change", "least_change_taken_as_resolved": "0.95 eV"}}}, "known_limit": "Where our DFT code holds a lanthanide's 4f shell in the core, it uses pslibrary's PAW files with an added f projector. That projector was set by agreement with VASP, so a repeat in VASP isn't wholly independent.", "warnings": ["The 4f electrons of Gd are held in the core, as for a trivalent atom, by pslibrary's PAW files with an added f projector that was set by agreement with VASP.", "Nothing tests how far the two crystals would react in time, or whether this interface could be grown. Other faces, endings or oxygen contents can give very different values."], "substrate": {"formula": "CaSnO3", "space_group": "Pnma", "lattice_lengths_A": [5.683, 7.885, 5.51], "face": "(100)", "cells_in_the_ending": 1, "outer_planes_before_relaxing": "O₂, CaO at 0.9 Å, Sn₂O at 1.2 Å, Ca at 1.4 Å", "on_the_relaxed_bare_face": "each element's outermost atom lies at a depth of 0.0 Å for O, 0.6 Å for Ca and 1.0 Å for Sn", "hse06_gap_eV": 4.21, "r2scan_rvv10_gap_without_spin_orbit_coupling_eV": 3.25, "spin_orbit_coupling_included": true, "bare_ionisation_energy_eV": 8.12, "bare_electron_affinity_eV": 3.91}, "film": {"formula": "GdScO3", "space_group": "Pnma", "lattice_lengths_A": [5.74, 7.91, 5.451], "face": "(100)", "cells_in_the_ending": 1, "outer_planes_before_relaxing": "O₂, GdO at 0.8 Å, Sc₂O at 1.2 Å, Gd at 1.5 Å", "on_the_relaxed_bare_face": "each element's outermost atom lies at a depth of 0.0 Å for O, 0.7 Å for Gd and 0.9 Å for Sc", "note": "The lattice lengths are the unstrained crystal's, and the bare levels the strained film's.", "hse06_gap_eV": 6.28, "r2scan_rvv10_gap_without_spin_orbit_coupling_eV": 5.03, "spin_orbit_coupling_included": true, "bare_ionisation_energy_eV": 7.08, "bare_electron_affinity_eV": 0.8}, "fit": "1 cell of GdScO₃(100) on 1 of CaSnO₃(100), with [001] along [001], in 43.4 Å² and 140 atoms; the film is strained by +1.1% and −0.3% in the plane and −0.3% along its normal", "values": {"valence_offset_eV": 0.55, "conduction_offset_eV": 2.63, "work_of_separation_J_per_m2": 3.33, "shortest_distance_across_A": 2.07, "interface_dipole_eV": -0.48, "alignment": "staggered (type II), with the lower conduction edge in CaSnO₃ and the higher valence edge in GdScO₃"}, "standard_errors": {}, "definitions": {"valence_offset_eV": "The film's valence edge less the substrate's.", "conduction_offset_eV": "The film's conduction edge less the substrate's.", "work_of_separation_J_per_m2": "The energy to part the interface into two relaxed slabs, with the film still strained.", "shortest_distance_across_A": "The shortest distance between an atom of the substrate and one of the film.", "interface_dipole_eV": "How far joining raises the film's levels against the substrate's, from where a common vacuum level puts them."}, "search": ["the learned potential PET-MAD, with D3's dispersion, relaxed 32 placings, and has a work of separation of 3.42 J/m² for this one", "CaSnO₃ ends, before relaxing and in one cell of its face, in O₂, CaO at 0.9 Å, Sn₂O at 1.2 Å, Ca at 1.4 Å", "GdScO₃ ends, before relaxing and in one cell of its face, in O₂, GdO at 0.8 Å, Sc₂O at 1.2 Å, Gd at 1.5 Å", "the potential has no spin, and was given Y in place of Gd"], "other_endings": [], "bonding": "shortest distance across 2.07 Å (O–Sn, the film's atom first); contacts within 1.17 times their covalent radii and 0.7 Å of both atoms' shortest: O–Sn 4.6 per nm² at 2.07 Å, Sc–O 4.6 per nm² at 2.09 Å, O–Ca 6.9 per nm² at 2.37–2.66 Å, Gd–O 6.9 per nm² at 2.40–2.52 Å", "structure": {"cell_A": [[5.51, 0.0, 0.0], [0.0, 7.885, 0.0], [0.0, 0.0, 51.84]], "symbols": "O O Ca O Sn Sn O Ca O O O O Ca O Sn Sn O Ca O O O O Ca O Sn Sn O Ca O O O O Ca O Sn Sn O Ca O O O O Ca O Sn Sn O Ca O O O O Ca O Sn Sn O Ca O O O O Ca O Sn Sn O Ca O O O O Gd O Sc Sc O Gd O O O O Gd O Sc Sc O Gd O O O O Gd O Sc Sc O Gd O O O O Gd O Sc Sc O Gd O O O O Gd O Sc Sc O Gd O O O O Gd O Sc Sc O Gd O O O O Gd O Sc Sc O Gd O O", "substrate_atoms": 70, "positions_from_the_learned_potential_A": [[3.82, 3.8, 6.59], [3.82, 0.14, 6.59], [2.99, 5.92, 7.23], [0.67, 1.97, 7.25], [5.47, 0.09, 7.64], [5.47, 3.85, 7.64], [5.25, 5.91, 7.68], [2.87, 1.97, 7.61], [1.73, 4.33, 8.58], [1.73, 7.5, 8.58], [4.53, 3.56, 9.39], [4.53, 0.38, 9.39], [0.1, 5.91, 10.08], [2.2, 1.97, 10.1], [2.76, 0.02, 10.35], [2.76, 3.92, 10.35], [3.31, 5.91, 10.52], [5.47, 1.97, 10.75], [1.11, 4.37, 11.52], [1.12, 7.46, 11.52], [3.84, 3.52, 12.08], [3.84, 0.43, 12.08], [2.68, 5.91, 12.91], [0.57, 1.97, 13.0], [0.0, 0.0, 13.22], [0.0, 3.94, 13.22], [4.94, 5.91, 13.44], [2.83, 1.97, 13.52], [1.67, 4.37, 14.36], [1.67, 7.46, 14.36], [4.42, 3.52, 14.92], [4.42, 0.43, 14.92], [0.08, 5.91, 15.75], [2.19, 1.97, 15.84], [2.76, 0.0, 16.06], [2.76, 3.94, 16.06], [3.32, 5.91, 16.28], [5.43, 1.97, 16.37], [1.09, 4.37, 17.2], [1.09, 7.46, 17.2], [3.84, 3.52, 17.76], [3.84, 0.43, 17.76], [2.68, 5.91, 18.6], [0.57, 1.97, 18.68], [0.0, 0.0, 18.9], [0.0, 3.94, 18.9], [4.94, 5.91, 19.12], [2.83, 1.97, 19.21], [1.67, 4.37, 20.04], [1.67, 7.46, 20.04], [4.43, 3.52, 20.61], [4.43, 0.42, 20.61], [0.08, 5.91, 21.41], [2.2, 1.97, 21.53], [2.76, 7.88, 21.74], [2.76, 3.95, 21.74], [3.33, 5.91, 21.96], [5.45, 1.97, 22.01], [1.08, 4.38, 22.86], [1.08, 7.45, 22.86], [3.82, 3.53, 23.47], [3.82, 0.42, 23.46], [2.65, 5.91, 24.26], [0.59, 1.97, 24.32], [0.0, 0.01, 24.56], [0.01, 3.94, 24.56], [4.89, 5.91, 24.85], [2.82, 1.97, 24.88], [1.6, 4.45, 25.73], [1.6, 7.38, 25.73], [0.75, 4.08, 45.25], [0.75, 7.75, 45.24], [0.11, 1.97, 44.55], [3.34, 5.92, 44.82], [2.57, 7.77, 44.4], [2.57, 4.06, 44.4], [2.23, 1.97, 44.22], [5.43, 5.91, 44.27], [4.35, 3.4, 43.31], [4.35, 0.54, 43.31], [1.73, 4.44, 42.66], [1.73, 7.39, 42.65], [2.91, 1.97, 41.98], [4.78, 5.92, 42.0], [5.49, 7.86, 41.64], [5.49, 3.97, 41.64], [0.7, 1.97, 41.39], [2.65, 5.91, 41.25], [3.86, 3.4, 40.47], [3.86, 0.54, 40.47], [1.08, 4.5, 39.92], [1.08, 7.32, 39.92], [5.39, 1.97, 39.14], [3.46, 5.91, 39.08], [2.75, 7.88, 38.78], [2.75, 3.94, 38.78], [2.04, 1.97, 38.48], [0.11, 5.91, 38.43], [4.42, 3.38, 37.65], [4.42, 0.56, 37.65], [1.66, 4.5, 37.06], [1.67, 7.32, 37.06], [2.87, 1.97, 36.27], [4.8, 5.91, 36.22], [5.51, 0.0, 35.92], [5.51, 3.94, 35.92], [0.71, 1.97, 35.62], [2.64, 5.91, 35.57], [3.84, 3.38, 34.78], [3.84, 0.56, 34.78], [1.08, 4.5, 34.2], [1.08, 7.32, 34.2], [5.39, 1.97, 33.41], [3.46, 5.91, 33.36], [2.75, 7.88, 33.06], [2.75, 3.94, 33.06], [2.04, 1.97, 32.76], [0.11, 5.91, 32.71], [4.42, 3.38, 31.92], [4.42, 0.56, 31.92], [1.67, 4.49, 31.36], [1.67, 7.35, 31.36], [2.87, 1.97, 30.55], [4.79, 5.92, 30.55], [5.51, 0.0, 30.22], [5.51, 3.94, 30.23], [0.72, 1.97, 29.91], [2.64, 5.92, 29.88], [3.84, 3.41, 29.11], [3.84, 0.53, 29.11], [1.09, 4.49, 28.54], [1.09, 7.34, 28.54], [5.44, 1.97, 27.73], [3.45, 5.91, 27.71], [2.74, 0.01, 27.38], [2.74, 3.93, 27.38], [2.06, 1.97, 27.15], [0.1, 5.91, 27.1], [4.5, 3.49, 26.31], [4.5, 0.46, 26.31]], "relaxed_positions_A": [[3.82, 3.8, 6.59], [3.82, 0.14, 6.59], [2.99, 5.92, 7.23], [0.67, 1.97, 7.25], [5.47, 0.09, 7.64], [5.47, 3.85, 7.64], [5.25, 5.91, 7.68], [2.87, 1.97, 7.61], [1.73, 4.33, 8.58], [1.73, 7.5, 8.58], [4.53, 3.56, 9.39], [4.53, 0.38, 9.39], [0.1, 5.91, 10.08], [2.2, 1.97, 10.1], [2.76, 0.02, 10.35], [2.76, 3.92, 10.35], [3.31, 5.91, 10.52], [5.47, 1.97, 10.75], [1.11, 4.37, 11.52], [1.12, 7.46, 11.52], [3.84, 3.52, 12.08], [3.84, 0.43, 12.08], [2.68, 5.91, 12.91], [0.57, 1.97, 13.0], [0.0, 0.0, 13.22], [0.0, 3.94, 13.22], [4.94, 5.91, 13.44], [2.83, 1.97, 13.52], [1.67, 4.37, 14.36], [1.67, 7.46, 14.36], [4.42, 3.52, 14.92], [4.42, 0.43, 14.92], [0.08, 5.91, 15.75], [2.19, 1.97, 15.84], [2.76, 0.0, 16.06], [2.76, 3.94, 16.06], [3.32, 5.91, 16.28], [5.43, 1.97, 16.37], [1.09, 4.37, 17.2], [1.09, 7.46, 17.2], [3.84, 3.52, 17.76], [3.84, 0.43, 17.76], [2.68, 5.91, 18.6], [0.57, 1.97, 18.68], [0.0, 0.0, 18.9], [0.0, 3.94, 18.9], [4.94, 5.91, 19.12], [2.83, 1.97, 19.21], [1.67, 4.37, 20.04], [1.67, 7.46, 20.04], [4.42, 3.52, 20.6], [4.42, 0.43, 20.6], [0.08, 5.91, 21.42], [2.19, 1.97, 21.51], [2.76, 7.88, 21.74], [2.76, 3.94, 21.74], [3.33, 5.91, 21.96], [5.44, 1.97, 22.02], [1.07, 4.37, 22.85], [1.07, 7.45, 22.85], [3.83, 3.51, 23.45], [3.83, 0.43, 23.45], [2.66, 5.91, 24.28], [0.6, 1.97, 24.31], [0.01, 0.01, 24.56], [0.01, 3.93, 24.56], [4.9, 5.91, 24.81], [2.83, 1.97, 24.91], [1.6, 4.44, 25.72], [1.6, 7.39, 25.72], [0.76, 4.08, 45.3], [0.76, 7.75, 45.3], [0.12, 1.97, 44.61], [3.36, 5.92, 44.88], [2.59, 7.77, 44.46], [2.59, 4.06, 44.46], [2.24, 1.97, 44.28], [5.44, 5.91, 44.33], [4.36, 3.4, 43.37], [4.36, 0.54, 43.37], [1.74, 4.44, 42.71], [1.74, 7.39, 42.71], [2.92, 1.97, 42.04], [4.8, 5.92, 42.06], [5.5, 7.86, 41.69], [5.5, 3.97, 41.69], [0.71, 1.97, 41.45], [2.66, 5.91, 41.31], [3.87, 3.4, 40.53], [3.87, 0.54, 40.53], [1.1, 4.5, 39.98], [1.09, 7.32, 39.98], [5.4, 1.97, 39.19], [3.48, 5.91, 39.14], [2.76, 7.88, 38.84], [2.76, 3.94, 38.84], [2.05, 1.97, 38.54], [0.13, 5.91, 38.49], [4.43, 3.38, 37.7], [4.43, 0.56, 37.7], [1.68, 4.5, 37.12], [1.68, 7.32, 37.12], [2.88, 1.97, 36.33], [4.81, 5.91, 36.28], [5.52, 0.0, 35.98], [5.52, 3.94, 35.98], [0.72, 1.97, 35.68], [2.65, 5.91, 35.63], [3.85, 3.38, 34.84], [3.85, 0.56, 34.84], [1.1, 4.5, 34.26], [1.09, 7.32, 34.26], [5.4, 1.97, 33.47], [3.48, 5.91, 33.42], [2.76, 7.88, 33.12], [2.76, 3.94, 33.12], [2.05, 1.97, 32.82], [0.13, 5.91, 32.77], [4.43, 3.38, 31.98], [4.43, 0.56, 31.98], [1.69, 4.46, 31.39], [1.69, 7.37, 31.39], [2.87, 1.97, 30.6], [4.83, 5.91, 30.55], [5.51, 0.0, 30.27], [5.51, 3.94, 30.27], [0.69, 1.97, 29.96], [2.66, 5.91, 29.9], [3.85, 3.44, 29.13], [3.85, 0.51, 29.13], [1.09, 4.46, 28.55], [1.09, 7.37, 28.55], [5.43, 1.97, 27.77], [3.42, 5.91, 27.68], [2.74, 0.01, 27.39], [2.74, 3.93, 27.4], [2.09, 1.97, 27.16], [0.09, 5.91, 27.11], [4.49, 3.5, 26.3], [4.49, 0.44, 26.3]], "largest_force_eV_per_A": 0.013}, "run_times": ["structure search with the learned potential PET-MAD and D3 (140 atoms): 324 s on 16 vCPUs (AMD EPYC).", "r²SCAN+rVV10 potentials and edges of a bulk crystal in our DFT code (20 atoms): 6 s on 16 vCPUs (AMD EPYC).", "HSE06 band edges of a bulk crystal in our DFT code (20 atoms): 8 s on 60 vCPUs (AMD EPYC).", "r²SCAN+rVV10 potentials and edges of a bulk crystal in our DFT code (20 atoms): 10 s on 16 vCPUs (AMD EPYC).", "HSE06 band edges of a bulk crystal in our DFT code (20 atoms): 62 s on 60 vCPUs (AMD EPYC).", "r²SCAN+rVV10 relaxation of a slab in our DFT code, 2 runs (70 to 140 atoms): 205 to 1,695 s each on 16 vCPUs (Intel Xeon).", "r²SCAN+rVV10 single point of a slab in our DFT code, 2 runs (70 to 140 atoms): 63 to 793 s each on 16 vCPUs (AMD EPYC, Intel Xeon).", "r²SCAN+rVV10 relaxation of a slab in our DFT code (70 atoms): 105 s on 16 vCPUs (Intel Xeon).", "r²SCAN+rVV10 single point of a slab in our DFT code (70 atoms): 35 s on 16 vCPUs (AMD EPYC)."]}